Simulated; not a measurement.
{"material": "amorphous Si₉₄La₆ oxide", "family": "silicate, aluminate and oxynitride glasses", "design": {"Al": 0, "Mg": 0, "Sr": 0, "La": 6, "Y": 0, "Sc": 0, "Ta": 0, "Ti": 0, "nitrogen": 0}, "nominal_atomic_percent": {"Si": 31.65, "La": 2.02, "O": 66.33}, "method": "One small cell of this glass, which a learned potential quenched from the melt. r²SCAN in the DFT code relaxed the atoms without spin, in a cell whose volume the potential had set, and HSE06 was run on the result. A gap lies between a cell's highest filled and lowest empty levels at Γ, so tail and defect states count. The formation energy is from the elements' crystals and O₂ and N₂ molecules, with no correction. The quench is many orders of magnitude faster than any real melt's, and the glass has no hydrogen or pores, so a deposited film may be denser or lighter. This composition may crystallise or unmix when it is really melted.", "check_against_measurements": "None of these values has been checked against measurements.", "atoms_in_the_cell": {"La": 2, "O": 53, "Si": 25}, "shows_crystalline_order": false, "formation_energy_ev_per_atom": -2.979, "r2scan_gap_ev": 5.275, "hse06_gap_ev": 6.41, "relaxation": {"converged": true, "steps": 9, "energy_change_ev": -0.108, "largest_force_left_ev_per_angstrom": 0.043}, "structure_from_the_learned_potential": {"cubic_cell_side_angstrom": 10.682, "positions_angstrom": {"La": [[1.931, 0.391, 1.116], [3.391, 3.458, 9.376]], "O": [[8.706, 10.053, 0.091], [0.547, 3.823, 1.066], [5.162, 4.342, 7.217], [6.776, 2.223, 7.871], [5.186, 6.27, 0.177], [10.032, 6.12, 8.231], [5.677, 8.856, 0.664], [8.438, 0.234, 8.375], [7.026, 2.905, 3.157], [5.663, 4.321, 4.701], [2.847, 2.513, 1.003], [6.904, 0.649, 4.583], [3.178, 4.945, 5.428], [9.852, 6.227, 2.204], [10.496, 8.218, 6.558], [3.898, 6.862, 2.385], [1.76, 3.934, 7.897], [7.699, 6.868, 0.731], [1.248, 1.251, 3.149], [2.292, 4.091, 3.117], [5.606, 3.707, 9.639], [8.593, 4.33, 1.047], [10.115, 10.504, 2.193], [3.734, 9.158, 9.431], [5.116, 6.61, 5.724], [7.7, 4.704, 8.138], [6.277, 8.062, 9.218], [9.791, 3.808, 9.537], [3.209, 8.156, 4.465], [0.752, 5.726, 4.408], [9.275, 1.665, 3.866], [0.624, 1.618, 7.326], [5.128, 4.509, 2.135], [7.617, 0.656, 2.086], [3.771, 8.345, 6.977], [1.998, 10.115, 7.625], [1.559, 7.72, 8.468], [1.174, 3.301, 5.368], [9.844, 7.826, 4.128], [9.689, 8.519, 8.96], [9.517, 1.867, 0.631], [2.401, 1.333, 9.383], [0.196, 0.074, 9.464], [8.205, 9.237, 5.589], [6.308, 10.506, 6.945], [5.908, 0.135, 9.426], [9.901, 3.825, 6.972], [1.371, 7.55, 2.645], [5.589, 9.046, 5.022], [3.065, 9.428, 2.057], [10.549, 10.252, 4.838], [7.379, 5.526, 3.009], [2.932, 5.013, 0.755]], "Si": [[1.325, 0.673, 8.406], [2.769, 8.789, 8.135], [4.754, 5.053, 5.789], [9.783, 3.461, 0.414], [2.905, 8.066, 2.866], [8.948, 0.455, 1.233], [10.543, 0.639, 3.612], [6.303, 4.322, 3.239], [6.782, 10.005, 5.499], [7.69, 1.499, 3.481], [6.869, 0.65, 8.191], [4.306, 5.687, 1.389], [4.417, 8.055, 5.53], [6.325, 7.43, 0.083], [2.095, 3.798, 1.568], [9.764, 8.908, 5.301], [6.366, 3.77, 8.241], [9.405, 10.043, 9.328], [8.383, 5.78, 1.752], [9.328, 4.658, 8.225], [5.338, 9.332, 9.792], [10.648, 7.596, 8.037], [1.843, 4.528, 4.594], [0.727, 3.198, 6.924], [0.135, 6.816, 3.359]]}}, "structure_relaxed_by_dft": {"cubic_cell_side_angstrom": 10.682, "positions_angstrom": {"La": [[1.898, 0.423, 1.186], [3.404, 3.437, 9.447]], "O": [[8.699, 10.112, 0.051], [0.536, 3.856, 1.117], [5.206, 4.317, 7.223], [6.837, 2.181, 7.837], [5.216, 6.234, 0.196], [10.046, 6.124, 8.138], [5.661, 8.835, 0.641], [8.434, 0.114, 8.279], [6.994, 2.905, 3.07], [5.673, 4.263, 4.717], [2.824, 2.541, 1.072], [6.77, 0.66, 4.502], [3.204, 4.959, 5.472], [9.838, 6.192, 2.295], [10.43, 8.34, 6.609], [3.912, 6.915, 2.358], [1.818, 3.903, 7.911], [7.707, 6.901, 0.781], [1.187, 1.348, 3.182], [2.287, 4.198, 3.143], [5.649, 3.618, 9.623], [8.578, 4.371, 1.036], [10.116, 10.559, 2.169], [3.771, 9.104, 9.398], [5.173, 6.586, 5.712], [7.738, 4.667, 8.149], [6.309, 8.0, 9.224], [9.866, 3.878, 9.552], [3.183, 8.069, 4.489], [0.759, 5.764, 4.507], [9.188, 1.643, 3.86], [0.675, 1.6, 7.306], [5.068, 4.522, 2.176], [7.591, 0.655, 2.033], [3.809, 8.311, 6.97], [2.065, 10.129, 7.618], [1.566, 7.722, 8.418], [1.202, 3.307, 5.379], [9.841, 7.849, 4.163], [9.708, 8.469, 9.049], [9.507, 1.917, 0.622], [2.4, 1.316, 9.433], [0.194, 0.06, 9.409], [8.172, 9.312, 5.495], [6.256, 10.493, 6.884], [5.941, 0.071, 9.371], [9.942, 3.786, 6.988], [1.36, 7.523, 2.662], [5.56, 9.012, 4.956], [3.02, 9.456, 2.145], [10.548, 10.286, 4.817], [7.336, 5.523, 3.014], [2.917, 5.037, 0.763]], "Si": [[1.363, 0.666, 8.408], [2.793, 8.78, 8.105], [4.786, 5.028, 5.808], [9.792, 3.508, 0.427], [2.886, 8.065, 2.888], [8.947, 0.497, 1.208], [10.503, 0.688, 3.611], [6.269, 4.316, 3.238], [6.722, 10.017, 5.424], [7.621, 1.489, 3.426], [6.883, 0.598, 8.129], [4.287, 5.702, 1.401], [4.425, 8.005, 5.514], [6.33, 7.412, 0.101], [2.081, 3.84, 1.611], [9.739, 8.971, 5.299], [6.407, 3.72, 8.238], [9.416, 10.022, 9.3], [8.368, 5.788, 1.79], [9.366, 4.649, 8.211], [5.366, 9.28, 9.755], [10.642, 7.616, 8.036], [1.861, 4.568, 4.648], [0.777, 3.183, 6.94], [0.134, 6.813, 3.427]]}}, "run_times": ["a learned potential's quench at 7 K/ps in LAMMPS, 4 melts to a run, 4 runs (401 atoms): 3,170 to 3,209 s each on 4 vCPUs (Intel Xeon).", "a learned potential's quench of 6 small cells in LAMMPS (80 atoms): 257 s on 4 vCPUs (Intel Xeon).", "r²SCAN relaxation, 6 runs (80 atoms): 21 to 40 s each on 16 vCPUs (AMD EPYC, Intel Xeon).", "r²SCAN single point, 6 runs (80 atoms): 5 to 11 s each on 16 vCPUs (AMD EPYC, Intel Xeon).", "HSE06 single point, 6 runs (80 atoms): 14 to 25 s each on 16 vCPUs (AMD EPYC)."]}